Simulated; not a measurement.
{"material": "I4₁/amd YSi₂(001) on P2₁/c ZnAs₂(100)", "family": "metals on semiconductors and insulators", "design": {"substrate": "ZnAs2", "film": "YSi2", "fit": 1}, "method": "One abrupt interface between two stoichiometric slabs in vacuum, at 0 K, with the film strained to the substrate. Indices are on the axes of each space group's standard setting. Each crystal was relaxed beforehand in r²SCAN+rVV10 in VASP. The learned potential PET-MAD ranked its faces and endings, and with D3 chose the arrangement, and but for magnetic metals and some other magnets set the film's thinning and inner displacements and each slab's far face, which DFT holds as they are. r²SCAN+rVV10 in our DFT code (PAW, 480 eV, dipole correction) relaxed up to 6 Å on each side of the interface, and the same atoms of each slab alone, for up to three pairs of endings. The values are those of the pair with the highest work of separation less the cost of its two cuts, which is the potential's less what the bare slabs gain in DFT. Band edges are those of the unstrained bulk crystals in HSE06, plus any spin–orbit shift from r²SCAN in VASP, lined up by the atoms' potentials in each slab's middle, and followed to the interface along any field there.", "check_against_measurements": {"summary": "The barriers were compared with published measurements on 249 pairs, whatever face was measured and with a pair's two barriers related by its measured gap, and were 0.45 eV off for electrons and 0.53 for holes (root mean square), with the largest misses on wide gaps. Their differences between two substrates under one metal beat predicting none, though for electrons only narrowly without the gaps of over 5 eV, but those between two metals on one substrate didn't: they were 0.44 eV off against 0.38, though 70% of those measured at 0.2 eV or more had the right sign. The works were compared with those of 62 pairs, mostly from liquid drops on ceramics or glass and then raised by 28% (the median by which the solid metals' calculated surface energies exceed their liquids' measured surface tensions), and were 0.76 J/m² too high on average, most of all on nitrides, SiC and diamond, and their differences were worse than predicting none (1.04 against 0.54 J/m²). The dipole is unchecked. Where two metals' barriers were calculated to differ by 0.65 eV or more, the measured difference was typically a third of that, so a ranking of metals is the calculation's, and may not hold in real contacts. The 25 electron barriers that were calculated at 0.6 eV or less, with 1.5 eV or more for holes, were 0.5 eV too low on average. About a fifth of the library was added after this comparison: most of its magnets, ordered alloys and semimetals, every crystal of over 24 atoms, and those with Pr, Nd or a noble gas. Eleven electron barriers with those metals, seven of them Cr's, were then 0.77 eV off, or 0.43 without Cr on BN, which was 2.2 eV too low. Three more were stopped unfinished.", "properties": {"electron barrier": {"bar": "missed, with an error in a change of substrate of 0.63 eV, against a bar of 0.40 and 1.31 for predicting no change", "least_change_taken_as_resolved": "0.65 eV"}, "hole barrier": {"bar": "missed, with an error in a change of substrate of 0.80 eV, against a bar of 0.40 and 1.71 for predicting no change", "least_change_taken_as_resolved": "0.8 eV"}}, "failed": {"a barrier's change between two metals on one substrate": "an error of 0.44 eV, against a bar of 0.40 and 0.38 for predicting no change", "work of separation": "an error in a change of 1.04 J/m², against a bar of 0.45 and 0.54 for predicting no change"}}, "known_limit": "Against measurements of liquid metals on crystals with a gap, this method's works of separation did worse than predicting no change. They are those of ideal, clean faces, and can be many times the measured ones, above all on diamond, SiC and nitrides.", "warnings": ["Nothing tests how far the two crystals would react in time, or whether this interface could be grown. Other faces, endings or oxygen contents can give very different values."], "substrate": {"formula": "ZnAs2", "space_group": "P2_1/c", "lattice_lengths_A": [9.262, 7.651, 7.978], "face": "(100)", "cells_in_the_ending": 1, "outer_planes_before_relaxing": "Zn₂As₂, As₄ at 1.3 Å, Zn₂As₂ at 2.8 Å", "on_the_relaxed_bare_face": "each element's outermost atom lies at a depth of 0.0 Å for As and 0.5 Å for Zn", "hse06_gap_eV": 0.88, "r2scan_rvv10_gap_without_spin_orbit_coupling_eV": 0.49, "spin_orbit_coupling_included": true, "bare_ionisation_energy_eV": 4.61, "bare_electron_affinity_eV": 3.73}, "film": {"formula": "YSi2", "space_group": "I4_1/amd", "lattice_lengths_A": [3.953, 3.953, 14.593], "face": "(001)", "cells_in_the_ending": 1, "outer_planes_before_relaxing": "Si, Y at 1.2 Å, Si at 2.4 Å", "on_the_relaxed_bare_face": "each element's outermost atom lies at a depth of 0.0 Å for Si and 1.1 Å for Y", "note": "The lattice lengths are the unstrained crystal's, and the bare levels the strained film's.", "bare_work_function_eV": 4.45}, "fit": "4 cells of YSi₂(001) on 1 of ZnAs₂(100), with [100] along [010], in 61.0 Å² and 120 atoms; the film is strained by +0.9% and −3.2% in the plane and +1.8% along its normal", "values": {"electron_barrier_eV": 0.46, "hole_barrier_eV": 0.42, "work_of_separation_J_per_m2": 0.97, "shortest_distance_across_A": 2.4, "interface_dipole_eV": 0.27}, "standard_errors": {}, "definitions": {"electron_barrier_eV": "The substrate's conduction edge less the Fermi level.", "hole_barrier_eV": "The Fermi level less the substrate's valence edge.", "work_of_separation_J_per_m2": "The energy to part the interface into two relaxed slabs, with the film still strained.", "shortest_distance_across_A": "The shortest distance between an atom of the substrate and one of the film.", "interface_dipole_eV": "How far joining raises the film's levels against the substrate's, from where a common vacuum level puts them."}, "search": ["the learned potential PET-MAD, with D3's dispersion, relaxed 32 placings, and has a work of separation of 0.94 J/m² for this one", "ZnAs₂ ends, before relaxing and in one cell of its face, in Zn₂As₂, As₄ at 1.3 Å, Zn₂As₂ at 2.8 Å", "YSi₂ ends, before relaxing and in one cell of its face, in Si, Y at 1.2 Å, Si at 2.4 Å"], "other_endings": [], "bonding": "shortest distance across 2.40 Å (Si–Zn, the film's atom first); contacts within 1.17 times their covalent radii and 0.7 Å of both atoms' shortest: Si–Zn 6.6 per nm² at 2.40–2.43 Å, Si–As 6.6 per nm² at 2.42 Å", "structure": {"cell_A": [[7.651, 0.0, 0.0], [0.0, 7.978, 0.0], [0.0, 0.0, 53.76]], "symbols": "Zn Zn As As As As As As Zn Zn As As As As Zn Zn As As As As As As Zn Zn Zn Zn As As As As As As Zn Zn As As As As Zn Zn As As As As As As Zn Zn Zn Zn As As As As As As Zn Zn As As As As Zn Zn As As As As As As Zn Zn Si Y Si Si Y Si Si Y Si Si Y Si Si Y Si Si Y Si Si Y Si Si Y Si Si Y Si Si Y Si Si Y Si Si Y Si Si Y Si Si Y Si Si Y Si Si Y Si", "substrate_atoms": 72, "positions_from_the_learned_potential_A": [[4.9, 4.98, 7.4], [6.58, 0.99, 7.39], [4.22, 0.97, 6.85], [7.25, 4.96, 6.85], [3.85, 2.94, 8.27], [7.62, 6.94, 8.27], [3.89, 7.01, 8.33], [7.59, 3.02, 8.33], [1.9, 6.97, 9.73], [1.92, 2.98, 9.74], [5.69, 3.0, 9.89], [5.79, 6.99, 9.89], [1.95, 4.98, 11.07], [1.87, 0.99, 11.07], [5.75, 1.01, 11.24], [5.72, 4.99, 11.24], [3.74, 1.01, 12.63], [0.09, 5.0, 12.63], [3.77, 4.97, 12.67], [0.06, 0.98, 12.67], [3.25, 6.99, 13.96], [0.57, 3.0, 13.96], [3.05, 2.98, 13.99], [0.77, 6.97, 13.99], [4.6, 6.98, 16.0], [6.88, 2.99, 16.0], [4.4, 2.98, 16.03], [7.08, 6.96, 16.03], [3.88, 4.99, 17.32], [7.59, 1.01, 17.32], [3.91, 0.97, 17.36], [7.57, 4.96, 17.36], [1.91, 0.99, 18.78], [1.92, 4.98, 18.78], [5.7, 4.98, 18.91], [5.77, 0.99, 18.91], [1.95, 6.98, 20.12], [1.88, 2.99, 20.12], [5.74, 2.99, 20.25], [5.73, 6.98, 20.25], [3.74, 3.01, 21.67], [0.09, 7.0, 21.67], [3.77, 6.97, 21.72], [0.06, 2.98, 21.72], [3.25, 1.01, 23.0], [0.57, 5.0, 23.0], [3.05, 4.98, 23.04], [0.77, 0.99, 23.04], [4.6, 1.0, 25.04], [6.88, 4.99, 25.04], [4.4, 4.97, 25.07], [7.08, 0.98, 25.07], [3.88, 6.99, 26.36], [7.59, 3.0, 26.36], [3.91, 2.97, 26.4], [7.57, 6.96, 26.4], [1.92, 2.99, 27.83], [1.9, 6.98, 27.83], [5.71, 6.99, 27.94], [5.76, 3.0, 27.94], [1.94, 1.0, 29.24], [1.9, 4.98, 29.23], [5.76, 4.99, 29.24], [5.72, 1.0, 29.24], [3.83, 5.12, 30.7], [0.0, 1.13, 30.7], [3.83, 0.86, 30.74], [0.0, 4.85, 30.73], [3.77, 3.0, 32.07], [0.05, 6.99, 32.06], [3.77, 6.97, 32.35], [0.06, 2.98, 32.35], [5.73, 4.99, 46.91], [7.64, 6.98, 45.78], [5.73, 4.99, 44.62], [7.65, 4.99, 43.3], [5.74, 6.99, 42.13], [7.65, 4.99, 40.98], [7.65, 6.98, 39.74], [5.73, 4.99, 38.54], [7.62, 6.99, 37.35], [5.75, 6.98, 35.97], [7.65, 4.95, 35.01], [2.02, 2.99, 33.71], [1.9, 4.99, 46.91], [3.82, 6.98, 45.78], [1.91, 4.99, 44.62], [3.82, 4.99, 43.3], [1.91, 6.99, 42.13], [3.83, 4.99, 40.98], [3.82, 6.98, 39.74], [1.91, 4.99, 38.52], [3.85, 6.99, 37.38], [1.9, 6.98, 36.07], [3.82, 5.02, 35.01], [5.64, 2.99, 33.6], [5.73, 1.0, 46.91], [7.64, 2.99, 45.78], [5.73, 1.0, 44.62], [7.65, 1.0, 43.3], [5.74, 3.0, 42.13], [7.65, 1.0, 40.98], [7.65, 2.99, 39.74], [5.73, 1.0, 38.54], [7.63, 3.0, 37.38], [5.72, 2.99, 35.98], [7.65, 1.03, 35.01], [1.8, 6.98, 33.71], [1.9, 1.0, 46.91], [3.82, 2.99, 45.78], [1.91, 1.0, 44.62], [3.82, 1.0, 43.3], [1.91, 3.0, 42.13], [3.83, 1.0, 40.98], [3.82, 2.99, 39.74], [1.91, 1.0, 38.53], [3.84, 3.0, 37.35], [1.92, 2.99, 36.07], [3.82, 0.96, 35.01], [5.84, 6.98, 33.59]], "relaxed_positions_A": [[4.9, 4.98, 7.4], [6.58, 0.99, 7.39], [4.22, 0.97, 6.85], [7.25, 4.96, 6.85], [3.85, 2.94, 8.27], [7.62, 6.94, 8.27], [3.89, 7.01, 8.33], [7.59, 3.02, 8.33], [1.9, 6.97, 9.73], [1.92, 2.98, 9.74], [5.69, 3.0, 9.89], [5.79, 6.99, 9.89], [1.95, 4.98, 11.07], [1.87, 0.99, 11.07], [5.75, 1.01, 11.24], [5.72, 4.99, 11.24], [3.74, 1.01, 12.63], [0.09, 5.0, 12.63], [3.77, 4.97, 12.67], [0.06, 0.98, 12.67], [3.25, 6.99, 13.96], [0.57, 3.0, 13.96], [3.05, 2.98, 13.99], [0.77, 6.97, 13.99], [4.6, 6.98, 16.0], [6.88, 2.99, 16.0], [4.4, 2.98, 16.03], [7.08, 6.96, 16.03], [3.88, 4.99, 17.32], [7.59, 1.01, 17.32], [3.91, 0.97, 17.36], [7.57, 4.96, 17.36], [1.91, 0.99, 18.78], [1.92, 4.98, 18.78], [5.7, 4.98, 18.91], [5.77, 0.99, 18.91], [1.95, 6.98, 20.12], [1.88, 2.99, 20.12], [5.74, 2.99, 20.25], [5.73, 6.98, 20.25], [3.74, 3.01, 21.67], [0.09, 7.0, 21.67], [3.77, 6.97, 21.72], [0.06, 2.98, 21.72], [3.25, 1.01, 23.0], [0.57, 5.0, 23.0], [3.05, 4.98, 23.04], [0.77, 0.99, 23.04], [4.6, 1.0, 25.04], [6.88, 4.99, 25.04], [4.4, 4.97, 25.07], [7.08, 0.98, 25.07], [3.88, 6.99, 26.36], [7.59, 3.0, 26.36], [3.91, 2.97, 26.4], [7.57, 6.96, 26.4], [1.92, 3.0, 27.85], [1.9, 6.98, 27.85], [5.72, 6.98, 27.93], [5.76, 3.0, 27.93], [1.95, 1.0, 29.24], [1.88, 4.99, 29.24], [5.75, 4.99, 29.24], [5.73, 1.0, 29.24], [3.81, 5.13, 30.69], [0.01, 1.14, 30.69], [3.84, 0.87, 30.74], [-0.01, 4.86, 30.74], [3.76, 3.01, 32.06], [0.06, 7.0, 32.06], [3.78, 6.97, 32.38], [0.04, 2.98, 32.38], [5.73, 4.97, 47.07], [7.65, 6.97, 45.93], [5.74, 4.98, 44.77], [7.65, 4.98, 43.46], [5.74, 6.97, 42.28], [7.65, 4.98, 41.13], [7.65, 6.97, 39.89], [5.74, 4.98, 38.73], [7.62, 6.97, 37.41], [5.74, 6.97, 36.02], [7.65, 4.96, 35.08], [2.02, 2.98, 33.75], [1.91, 4.97, 47.07], [3.82, 6.97, 45.93], [1.91, 4.98, 44.77], [3.82, 4.98, 43.46], [1.91, 6.97, 42.28], [3.83, 4.98, 41.13], [3.82, 6.97, 39.89], [1.91, 4.98, 38.7], [3.85, 6.97, 37.52], [1.92, 6.97, 36.13], [3.82, 5.0, 35.09], [5.61, 2.98, 33.62], [5.73, 0.99, 47.07], [7.65, 2.98, 45.93], [5.74, 0.99, 44.77], [7.65, 0.99, 43.46], [5.74, 2.98, 42.28], [7.65, 0.99, 41.13], [7.65, 2.98, 39.89], [5.74, 0.99, 38.73], [7.62, 2.98, 37.52], [5.73, 2.98, 36.03], [7.65, 1.01, 35.09], [1.8, 6.97, 33.75], [1.91, 0.99, 47.07], [3.82, 2.98, 45.93], [1.91, 0.99, 44.77], [3.82, 0.99, 43.46], [1.91, 2.98, 42.28], [3.83, 0.99, 41.13], [3.82, 2.98, 39.89], [1.91, 0.99, 38.7], [3.86, 2.98, 37.41], [1.91, 2.98, 36.13], [3.82, 0.97, 35.08], [5.86, 6.97, 33.62]], "largest_force_eV_per_A": 0.02}, "run_times": ["structure search with the learned potential PET-MAD and D3 (120 atoms): 181 s on 16 vCPUs (AMD EPYC).", "r²SCAN+rVV10 potentials and edges of a bulk crystal in our DFT code (24 atoms): 14 s on 16 vCPUs (AMD EPYC).", "HSE06 band edges of a bulk crystal in our DFT code (24 atoms): 10 s on 60 vCPUs (AMD EPYC).", "r²SCAN+rVV10 relaxation of a slab in our DFT code, 3 runs (48 to 120 atoms): 34 to 327 s each on 16 vCPUs (AMD EPYC, Intel Xeon).", "r²SCAN+rVV10 single point of a slab in our DFT code, 3 runs (48 to 120 atoms): 16 to 218 s each on 16 vCPUs (AMD EPYC, Intel Xeon)."]}